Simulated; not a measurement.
{"material": "I4/mmm ZrH₂(112) on Cmc2₁ BaMgF₄(010)", "family": "metals on semiconductors and insulators", "design": {"substrate": "BaMgF4", "film": "ZrH2", "fit": 1}, "method": "One abrupt interface between two stoichiometric slabs in vacuum, at 0 K, with the film strained to the substrate. Indices are on the axes of each space group's standard setting. Each crystal was relaxed beforehand in r²SCAN+rVV10 in VASP. The learned potential PET-MAD ranked its faces and endings, and with D3 chose the arrangement, and but for magnetic metals and some other magnets set the film's thinning and inner displacements and each slab's far face, which DFT holds as they are. r²SCAN+rVV10 in our DFT code (PAW, 480 eV, dipole correction) relaxed up to 6 Å on each side of the interface, and the same atoms of each slab alone, for up to three pairs of endings. The values are those of the pair with the highest work of separation less the cost of its two cuts, which is the potential's less what the bare slabs gain in DFT. Band edges are those of the unstrained bulk crystals in HSE06, plus any spin–orbit shift from r²SCAN in VASP, lined up by the atoms' potentials in each slab's middle, and followed to the interface along any field there.", "check_against_measurements": {"summary": "The barriers were compared with published measurements on 249 pairs, whatever face was measured and with a pair's two barriers related by its measured gap, and were 0.45 eV off for electrons and 0.53 for holes (root mean square), with the largest misses on wide gaps. Their differences between two substrates under one metal beat predicting none, though for electrons only narrowly without the gaps of over 5 eV, but those between two metals on one substrate didn't: they were 0.44 eV off against 0.38, though 70% of those measured at 0.2 eV or more had the right sign. The works were compared with those of 62 pairs, mostly from liquid drops on ceramics or glass and then raised by 28% (the median by which the solid metals' calculated surface energies exceed their liquids' measured surface tensions), and were 0.76 J/m² too high on average, most of all on nitrides, SiC and diamond, and their differences were worse than predicting none (1.04 against 0.54 J/m²). The dipole is unchecked. Where two metals' barriers were calculated to differ by 0.65 eV or more, the measured difference was typically a third of that, so a ranking of metals is the calculation's, and may not hold in real contacts. The 25 electron barriers that were calculated at 0.6 eV or less, with 1.5 eV or more for holes, were 0.5 eV too low on average. About a fifth of the library was added after this comparison: most of its magnets, ordered alloys and semimetals, every crystal of over 24 atoms, and those with Pr, Nd or a noble gas. Eleven electron barriers with those metals, seven of them Cr's, were then 0.77 eV off, or 0.43 without Cr on BN, which was 2.2 eV too low. Three more were stopped unfinished.", "properties": {"electron barrier": {"bar": "missed, with an error in a change of substrate of 0.63 eV, against a bar of 0.40 and 1.31 for predicting no change", "least_change_taken_as_resolved": "0.65 eV"}, "hole barrier": {"bar": "missed, with an error in a change of substrate of 0.80 eV, against a bar of 0.40 and 1.71 for predicting no change", "least_change_taken_as_resolved": "0.8 eV"}}, "failed": {"a barrier's change between two metals on one substrate": "an error of 0.44 eV, against a bar of 0.40 and 0.38 for predicting no change", "work of separation": "an error in a change of 1.04 J/m², against a bar of 0.45 and 0.54 for predicting no change"}}, "known_limit": "Against measurements of liquid metals on crystals with a gap, this method's works of separation did worse than predicting no change. They are those of ideal, clean faces, and can be many times the measured ones, above all on diamond, SiC and nitrides. Our DFT code often warns that a k-mesh, which is shifted off Γ, lacks the crystal's symmetry. For 107 bulk crystals with that warning, the HSE06 gaps were within 0.1 eV of VASP's. Its effect on the slabs is untested.", "warnings": ["Nothing tests how far the two crystals would react in time, or whether this interface could be grown. Other faces, endings or oxygen contents can give very different values."], "substrate": {"formula": "BaMgF4", "space_group": "Cmc2_1", "lattice_lengths_A": [4.108, 14.245, 5.765], "face": "(010)", "cells_in_the_ending": 1, "outer_planes_before_relaxing": "F, F at 0.4 Å, Ba at 0.7 Å, MgF at 1.6 Å", "on_the_relaxed_bare_face": "each element's outermost atom lies at a depth of 0.0 Å for F, 0.9 Å for Ba and 1.4 Å for Mg", "hse06_gap_eV": 9.46, "r2scan_rvv10_gap_without_spin_orbit_coupling_eV": 8.11, "spin_orbit_coupling_included": true, "bare_ionisation_energy_eV": 10.08, "bare_electron_affinity_eV": 0.61}, "film": {"formula": "ZrH2", "space_group": "I4/mmm", "lattice_lengths_A": [3.508, 3.508, 4.443], "face": "(112)", "cells_in_the_ending": 1, "outer_planes_before_relaxing": "ZrH₂, ZrH₂ at 1.7 Å", "on_the_relaxed_bare_face": "each element's outermost atom lies at a depth of 0.0 Å for H and 0.3 Å for Zr", "note": "The lattice lengths are the unstrained crystal's, and the bare levels the strained film's.", "bare_work_function_eV": 3.03}, "fit": "3 cells of ZrH₂(112) on 2 of BaMgF₄(010), with [1-31] along [001], in 47.4 Å² and 135 atoms; the film is strained by +0.5% and −4.9% in the plane and +3.5% along its normal", "values": {"electron_barrier_eV": 1.32, "hole_barrier_eV": 8.15, "work_of_separation_J_per_m2": 0.72, "shortest_distance_across_A": 2.24, "interface_dipole_eV": 1.1}, "standard_errors": {}, "definitions": {"electron_barrier_eV": "The substrate's conduction edge less the Fermi level.", "hole_barrier_eV": "The Fermi level less the substrate's valence edge.", "work_of_separation_J_per_m2": "The energy to part the interface into two relaxed slabs, with the film still strained.", "shortest_distance_across_A": "The shortest distance between an atom of the substrate and one of the film.", "interface_dipole_eV": "How far joining raises the film's levels against the substrate's, from where a common vacuum level puts them."}, "search": ["the learned potential PET-MAD, with D3's dispersion, relaxed 32 placings, and has a work of separation of 1.13 J/m² for this one", "BaMgF₄ ends, before relaxing and in one cell of its face, in F, F at 0.4 Å, Ba at 0.7 Å, MgF at 1.6 Å", "ZrH₂ ends, before relaxing and in one cell of its face, in ZrH₂, ZrH₂ at 1.7 Å"], "other_endings": [], "bonding": "shortest distance across 2.24 Å (Zr–F, the film's atom first); contacts within 1.17 times their covalent radii and 0.7 Å of both atoms' shortest: Zr–F 6.3 per nm² at 2.24–2.42 Å, H–Ba 4.2 per nm² at 2.52–2.72 Å", "structure": {"cell_A": [[0.0, 5.765, 0.0], [-8.217, 0.0, 0.0], [0.0, 0.0, 46.08]], "symbols": "F F Ba Mg F F F F Mg Ba F F F F Ba Mg F F F F Mg Ba F F F F Ba Mg F F F F Mg Ba F F F F Ba Mg F F F F Mg Ba F F F F Ba Mg F F F F Mg Ba F F F F Ba Mg F F F F Mg Ba F F Zr H H Zr H H Zr H H Zr H H Zr H H Zr H H Zr H H Zr H H Zr H H Zr H H Zr H H Zr H H Zr H H Zr H H Zr H H Zr H H Zr H H Zr H H Zr H H Zr H H Zr H H", "substrate_atoms": 72, "positions_from_the_learned_potential_A": [[-2.05, 4.31, 6.9], [-2.05, 1.43, 7.27], [-4.11, 2.89, 7.76], [-2.05, 5.61, 8.34], [-4.11, 5.57, 8.51], [-2.05, 3.89, 9.42], [-2.05, 0.96, 9.97], [-4.11, 2.66, 10.8], [-2.05, 2.69, 10.94], [-4.11, 5.75, 11.77], [-2.05, 4.2, 12.13], [-2.05, 1.51, 12.5], [-4.11, 4.4, 14.02], [-0.0, 1.32, 14.39], [-2.05, 2.87, 14.74], [-4.11, 5.57, 15.57], [-2.05, 5.54, 15.69], [-4.11, 3.82, 16.5], [-4.11, 0.94, 17.13], [-2.05, 2.66, 17.94], [-4.11, 2.69, 18.06], [-2.05, 5.75, 18.89], [-4.11, 4.2, 19.25], [-0.0, 1.51, 19.62], [-2.05, 4.4, 21.14], [-2.05, 1.32, 21.51], [-4.11, 2.88, 21.73], [-2.05, 5.6, 22.68], [-4.1, 5.6, 22.82], [-2.11, 4.03, 23.92], [-2.03, 1.05, 24.25], [-8.21, 2.77, 25.21], [-2.05, 2.69, 25.37], [-0.04, 5.52, 25.76], [-2.32, 4.17, 26.64], [-1.58, 1.5, 26.85], [-6.16, 4.31, 6.9], [-6.16, 1.43, 7.27], [-0.0, 2.89, 7.76], [-6.16, 5.61, 8.34], [-0.0, 5.57, 8.51], [-6.16, 3.89, 9.42], [-6.16, 0.96, 9.97], [-8.22, 2.66, 10.8], [-6.16, 2.69, 10.94], [-8.22, 5.75, 11.77], [-6.16, 4.2, 12.13], [-6.16, 1.51, 12.5], [-8.22, 4.4, 14.02], [-4.11, 1.32, 14.39], [-6.16, 2.87, 14.74], [-8.22, 5.57, 15.57], [-6.16, 5.54, 15.69], [-8.22, 3.82, 16.5], [-8.22, 0.94, 17.13], [-6.16, 2.66, 17.94], [-8.22, 2.69, 18.06], [-6.16, 5.75, 18.89], [-8.22, 4.2, 19.25], [-4.11, 1.51, 19.62], [-6.16, 4.4, 21.14], [-6.16, 1.32, 21.51], [-8.21, 2.88, 21.73], [-6.18, 5.58, 22.66], [-0.01, 5.51, 22.86], [-6.07, 3.92, 23.77], [-6.23, 1.02, 24.2], [-4.09, 2.58, 25.28], [-6.16, 2.66, 25.34], [-4.14, 5.61, 25.59], [-6.18, 4.24, 26.39], [-6.09, 1.19, 26.72], [-6.65, 0.67, 38.85], [-7.35, 2.57, 39.18], [-5.94, 4.51, 39.18], [-6.59, 3.5, 37.42], [-4.54, 3.51, 37.31], [-5.91, 1.57, 37.3], [-6.5, 0.55, 35.6], [-7.17, 2.5, 35.64], [-5.82, 4.36, 35.64], [-6.39, 3.36, 33.92], [-4.33, 3.37, 33.92], [-5.72, 1.42, 33.92], [-6.3, 0.42, 32.22], [-6.98, 2.36, 32.18], [-5.62, 4.24, 32.2], [-6.19, 3.23, 30.44], [-4.13, 3.25, 30.5], [-5.53, 1.3, 30.49], [-6.04, 0.3, 28.86], [-6.89, 2.23, 28.78], [-5.34, 4.13, 28.73], [-1.18, 2.59, 38.85], [-1.87, 4.49, 39.18], [-0.47, 0.67, 39.18], [-1.11, 5.42, 37.42], [-7.28, 5.43, 37.31], [-0.43, 3.49, 37.3], [-1.02, 2.47, 35.6], [-1.69, 4.42, 35.64], [-0.35, 0.52, 35.64], [-0.92, 5.28, 33.92], [-7.07, 5.3, 33.92], [-0.24, 3.34, 33.92], [-0.83, 2.33, 32.22], [-1.49, 4.28, 32.18], [-0.15, 0.39, 32.19], [-0.68, 5.13, 30.43], [-6.84, 5.17, 30.46], [-0.03, 3.18, 30.48], [-0.71, 2.11, 28.91], [-1.25, 4.07, 28.76], [-8.1, 0.23, 28.62], [-3.92, 4.51, 38.85], [-4.61, 0.65, 39.18], [-3.2, 2.59, 39.18], [-3.85, 1.58, 37.42], [-1.8, 1.59, 37.31], [-3.17, 5.41, 37.3], [-3.76, 4.39, 35.6], [-4.43, 0.58, 35.64], [-3.09, 2.44, 35.64], [-3.66, 1.44, 33.92], [-1.6, 1.45, 33.92], [-2.98, 5.26, 33.92], [-3.55, 4.25, 32.23], [-4.24, 0.42, 32.2], [-2.89, 2.3, 32.18], [-3.48, 1.29, 30.45], [-1.42, 1.29, 30.52], [-2.74, 5.14, 30.52], [-3.29, 4.13, 28.94], [-4.01, 0.28, 28.54], [-2.77, 2.22, 28.78]], "relaxed_positions_A": [[-2.05, 4.31, 6.9], [-2.05, 1.43, 7.27], [-4.11, 2.89, 7.76], [-2.05, 5.61, 8.34], [-4.11, 5.57, 8.51], [-2.05, 3.89, 9.42], [-2.05, 0.96, 9.97], [-4.11, 2.66, 10.8], [-2.05, 2.69, 10.94], [-4.11, 5.75, 11.77], [-2.05, 4.2, 12.13], [-2.05, 1.51, 12.5], [-4.11, 4.4, 14.02], [0.0, 1.32, 14.39], [-2.05, 2.87, 14.74], [-4.11, 5.57, 15.57], [-2.05, 5.54, 15.69], [-4.11, 3.82, 16.5], [-4.11, 0.94, 17.13], [-2.05, 2.66, 17.94], [-4.11, 2.69, 18.06], [-2.05, 5.75, 18.89], [-4.11, 4.2, 19.25], [0.0, 1.51, 19.62], [-2.05, 4.4, 21.14], [-2.05, 1.32, 21.51], [-4.12, 2.87, 21.84], [-2.04, 5.57, 22.71], [-4.11, 5.64, 22.75], [-2.26, 3.87, 23.76], [-1.99, 0.84, 24.41], [-8.25, 2.91, 24.81], [-2.05, 2.61, 25.28], [-0.19, 5.29, 26.44], [-2.53, 4.07, 26.58], [-1.1, 1.9, 26.85], [-6.16, 4.31, 6.9], [-6.16, 1.43, 7.27], [-0.0, 2.89, 7.76], [-6.16, 5.61, 8.34], [-0.0, 5.57, 8.51], [-6.16, 3.89, 9.42], [-6.16, 0.96, 9.97], [-8.22, 2.66, 10.8], [-6.16, 2.69, 10.94], [-8.22, 5.75, 11.77], [-6.16, 4.2, 12.13], [-6.16, 1.51, 12.5], [-8.22, 4.4, 14.02], [-4.11, 1.32, 14.39], [-6.16, 2.87, 14.74], [-8.22, 5.57, 15.57], [-6.16, 5.54, 15.69], [-8.22, 3.82, 16.5], [-8.22, 0.94, 17.13], [-6.16, 2.66, 17.94], [-8.22, 2.69, 18.06], [-6.16, 5.75, 18.89], [-8.22, 4.2, 19.25], [-4.11, 1.51, 19.62], [-6.16, 4.4, 21.14], [-6.16, 1.32, 21.51], [-8.21, 2.85, 21.91], [-6.23, 5.55, 22.66], [-0.04, 5.46, 22.71], [-5.98, 3.84, 23.66], [-6.33, 0.95, 24.16], [-4.13, 2.41, 25.12], [-6.27, 2.55, 25.23], [-4.31, 5.5, 25.51], [-6.22, 4.08, 26.31], [-6.2, 1.13, 26.68], [-6.7, 0.84, 38.91], [-7.39, 2.75, 39.24], [-5.99, 4.69, 39.24], [-6.64, 3.68, 37.48], [-4.59, 3.69, 37.37], [-5.95, 1.75, 37.36], [-6.54, 0.72, 35.65], [-7.21, 2.67, 35.7], [-5.87, 4.54, 35.69], [-6.44, 3.53, 33.97], [-4.38, 3.55, 33.97], [-5.76, 1.6, 33.97], [-6.29, 0.56, 32.25], [-6.94, 2.52, 32.23], [-5.61, 4.38, 32.24], [-6.11, 3.4, 30.45], [-4.04, 3.42, 30.5], [-5.45, 1.45, 30.56], [-5.87, 0.49, 28.88], [-6.79, 2.38, 28.8], [-5.28, 4.31, 28.74], [-1.22, 2.76, 38.91], [-1.92, 4.67, 39.24], [-0.51, 0.84, 39.24], [-1.16, 5.6, 37.48], [-7.33, 5.61, 37.37], [-0.47, 3.67, 37.36], [-1.07, 2.65, 35.65], [-1.74, 4.6, 35.7], [-0.39, 0.7, 35.69], [-0.96, 5.46, 33.97], [-7.12, 5.47, 33.97], [-0.28, 3.52, 33.97], [-0.8, 2.47, 32.28], [-1.47, 4.42, 32.24], [-0.14, 0.51, 32.25], [-0.63, 5.24, 30.49], [-6.76, 5.33, 30.48], [0.04, 3.3, 30.56], [-0.6, 2.21, 29.01], [-1.15, 4.2, 28.74], [-7.97, 0.39, 28.77], [-3.96, 4.69, 38.91], [-4.65, 0.83, 39.24], [-3.25, 2.77, 39.24], [-3.9, 1.76, 37.48], [-1.85, 1.77, 37.37], [-3.21, 5.59, 37.36], [-3.8, 4.57, 35.65], [-4.48, 0.75, 35.7], [-3.13, 2.62, 35.69], [-3.7, 1.61, 33.97], [-1.64, 1.63, 33.97], [-3.02, 5.44, 33.97], [-3.54, 4.39, 32.27], [-4.21, 0.58, 32.23], [-2.88, 2.44, 32.25], [-3.41, 1.44, 30.48], [-1.35, 1.4, 30.62], [-2.71, 5.27, 30.56], [-3.22, 4.33, 28.89], [-3.89, 0.45, 28.43], [-2.62, 2.4, 28.85]], "largest_force_eV_per_A": 0.068}, "run_times": ["structure search with the learned potential PET-MAD and D3 (135 atoms): 367 s on 16 vCPUs (AMD EPYC).", "r²SCAN+rVV10 potentials and edges of a bulk crystal in our DFT code (12 atoms): 6 s on 16 vCPUs (AMD EPYC).", "HSE06 band edges of a bulk crystal in our DFT code (12 atoms): 13 s on 16 vCPUs (AMD EPYC).", "r²SCAN+rVV10 relaxation of a slab in our DFT code, 3 runs (63 to 135 atoms): 73 to 582 s each on 16 vCPUs (AMD EPYC).", "r²SCAN+rVV10 single point of a slab in our DFT code, 3 runs (63 to 135 atoms): 33 to 272 s each on 16 vCPUs (AMD EPYC)."]}